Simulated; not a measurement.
{"title": "Ordered monolayers of R–PO(OH)₂ (R = undecyl) on bare Au(111)", "method": "Plane-wave PAW DFT in VASP 6.6.1, at 0 K with no vibrations. rev-vdW-DF2 relaxed the structures, and r²SCAN+rVV10, optB88-vdW and BEEF-vdW are single points on those. The three vdW-DFs use VASP's recommended PAW datasets at 500 eV, and r²SCAN+rVV10 harder ones at 600 eV. The single points have real-space projectors, a dipole correction and on a metal a finer mesh of k-points than the relaxations. Smearing is Gaussian, of 0.15 eV on a metal and otherwise 0.03, and energies are extrapolated to none. At each density, rigid molecules with extended chains were packed from random starts, the learned potential PET-MAD-S with D3 relaxed and varied the best of those, and DFT relaxed the lowest few. The free molecule is the lowest of up to four conformers, with its chain extended. A second search on the potential began from the lowest arrangements of the heads and their protons that it had found with ethyl tails.", "known_errors": "This kind of calculation missed our marks against measured monolayers, each of which was compared at its measured density, or else at the one with the lowest energy per molecule. For 33 layers the change of work function was off by 0.5 to 0.6 eV (69 to 87%, by the functional), mostly too negative, which is about as poor as guessing one value. Only 8 of those were measured from a clean face, and there rev-vdW-DF2 was off by 0.4 eV (56%). The tilts of 22 were off by 23° (109%), mostly too large. The thicknesses of 13 were off by 18%, and the densities of 18 by 19%, both mostly too small. The energies are unchecked. A second, harder search of 55 random layers found a packing over 0.1 eV lower for 3 of them, by up to 0.3 eV (16%). It moved their changes of work function, which depend strongly on the packing, by about 0.14 eV (12%) on average, and by up to 1.6 eV. Finer k-points moved 16 layers' energies by at most 0.02 eV (0.3% on average). The layer is a perfect crystal with at most three molecules in its cell, on a flat face. So small a cell can space the heads unevenly, which overstates a layer's crowding. A real layer has disordered chains, domains and pinholes, and may rebuild the face, as thiolates do on Cu, Ag and Au by binding adatoms. The search started from the stated form of the head, with acidic protons free to move, so another form may be lower. No barrier to forming the layer, or to its falling apart, was calculated. The energies leave out the entropy that a gas loses on binding, and any solvent, so they don't by themselves say which density forms. ", "face": {"name": "bare Au(111)", "made": "The slab was cut from the bulk crystal, with 4 atomic layers. The lowest 2 are held at the bulk's places. It keeps the lattice constants of r²SCAN+rVV10, and was relaxed again in each layer's own cell.", "caveat": "The slab lacks the real face's herringbone reconstruction."}, "molecule": {"formula": "C₁₁H₂₅O₃P", "smiles": "OP(=O)(O)CCCCCCCCCCC", "R": "undecyl"}, "equation": "R–PO(OH)₂ → RPO₃H* + ½ H₂", "notation": "* marks what is on the face, and a negative energy is downhill from the clean face and the gas. A tilt is from the face's normal, and the thickness runs from the clean face's highest atom to each molecule's highest, both other than H, and is averaged over the cell's molecules. The change of work function is that of the vacuum level over the face, against that under the slab.", "layers": [{"molecules_per_nm²": 4.58, "area_per_molecule_Å²": 21.8, "molecules_in_the_cell": 1, "k_points": "9×9", "energy_of_the_equation_per_molecule_eV": {"rev-vdW-DF2": -1.29, "r²SCAN+rVV10": -1.46, "optB88-vdW": -1.79, "BEEF-vdW": -0.64}, "energy_per_area_in_rev-vdW-DF2_eV_per_nm²": -5.9, "change_of_work_function_eV": {"rev-vdW-DF2": -1.13, "r²SCAN+rVV10": -0.96, "optB88-vdW": -1.08, "BEEF-vdW": -0.87}, "work_function_of_the_clean_slab_eV": {"rev-vdW-DF2": 5.44, "r²SCAN+rVV10": 5.25, "optB88-vdW": 5.46, "BEEF-vdW": 5.34}, "tilt_of_each_tail_degrees": [38], "thickness_Å": 14.6, "gauche_bonds_within_the_cell's_tails": 0, "each_molecule's_bonds_to_the_face_Å": ["O–Au 2.21, O–Au 2.34"], "packings_relaxed_with_the_potential": 234, "DFT's_other_packings_above_it_eV_per_molecule": [0.0, 0.05, 0.05]}, {"molecules_per_nm²": 3.92, "area_per_molecule_Å²": 25.5, "molecules_in_the_cell": 2, "k_points": "4×9", "energy_of_the_equation_per_molecule_eV": {"rev-vdW-DF2": -1.23, "r²SCAN+rVV10": -1.38, "optB88-vdW": -1.69, "BEEF-vdW": -0.67}, "energy_per_area_in_rev-vdW-DF2_eV_per_nm²": -4.8, "change_of_work_function_eV": {"rev-vdW-DF2": -0.61, "r²SCAN+rVV10": -0.46, "optB88-vdW": -0.58, "BEEF-vdW": -0.38}, "work_function_of_the_clean_slab_eV": {"rev-vdW-DF2": 5.49, "r²SCAN+rVV10": 5.3, "optB88-vdW": 5.51, "BEEF-vdW": 5.39}, "tilt_of_each_tail_degrees": [46, 43], "thickness_Å": 13.5, "gauche_bonds_within_the_cell's_tails": 0, "each_molecule's_bonds_to_the_face_Å": ["O–Au 2.20, O–Au 2.24", "O–Au 2.34, O–Au 2.43"], "packings_relaxed_with_the_potential": 236, "DFT's_other_packings_above_it_eV_per_molecule": [0.04, 0.04, 0.1]}, {"molecules_per_nm²": 3.43, "area_per_molecule_Å²": 29.1, "molecules_in_the_cell": 1, "k_points": "7×8", "energy_of_the_equation_per_molecule_eV": {"rev-vdW-DF2": -1.24, "r²SCAN+rVV10": -1.37, "optB88-vdW": -1.69, "BEEF-vdW": -0.71}, "energy_per_area_in_rev-vdW-DF2_eV_per_nm²": -4.3, "change_of_work_function_eV": {"rev-vdW-DF2": -0.75, "r²SCAN+rVV10": -0.62, "optB88-vdW": -0.72, "BEEF-vdW": -0.52}, "work_function_of_the_clean_slab_eV": {"rev-vdW-DF2": 5.46, "r²SCAN+rVV10": 5.26, "optB88-vdW": 5.48, "BEEF-vdW": 5.35}, "tilt_of_each_tail_degrees": [53], "thickness_Å": 12.2, "gauche_bonds_within_the_cell's_tails": 0, "each_molecule's_bonds_to_the_face_Å": ["O–Au 2.24, O–Au 2.32"], "packings_relaxed_with_the_potential": 240, "DFT's_other_packings_above_it_eV_per_molecule": [0.0, 0.09, 0.18]}], "between_the_densities": {"molecules_per_nm²_with_the_lowest_energy_per_molecule": {"rev-vdW-DF2": 4.58, "r²SCAN+rVV10": 4.58, "optB88-vdW": 4.58, "BEEF-vdW": 3.43}, "one_density_is_within_0.05_eV_of_the_lowest_in_every_method": false, "energy_of_each_added_molecule_eV": {"from 3.43 to 3.92 per nm²": {"rev-vdW-DF2": -1.2, "r²SCAN+rVV10": -1.5, "optB88-vdW": -1.7, "BEEF-vdW": -0.4}, "from 3.92 to 4.58 per nm²": {"rev-vdW-DF2": -1.6, "r²SCAN+rVV10": -2.0, "optB88-vdW": -2.4, "BEEF-vdW": -0.5}}, "note": "An added molecule's energy is a small difference between two layers, which magnifies their errors several times."}, "structure_of_one_layer": {"molecules_per_nm²": 4.58, "cell_Å": [[-0.0, 5.022, 0.0], [-4.349, -2.511, 0.0], [0.0, 0.0, 42.0]], "atoms_Å": ["Au -2.90 1.67 1.00 held", "Au -1.45 0.84 3.37 held", "Au -0.01 -0.00 5.76", "Au -2.92 1.70 8.16", "Au -1.45 -0.84 1.00 held", "Au 0.00 3.35 3.37 held", "Au -2.90 0.02 5.76", "Au -1.46 -0.80 8.10", "Au 0.00 1.67 1.00 held", "Au -2.90 -1.67 3.37 held", "Au -1.47 2.52 5.75", "Au -0.03 1.70 8.10", "O -1.40 3.97 10.29", "P -2.58 3.29 10.99", "O -2.98 1.90 10.49", "O -3.86 4.27 10.90", "C -2.13 3.17 12.74", "C -1.79 4.53 13.36", "C -1.14 4.40 14.74", "C -0.81 5.74 15.39", "C -0.13 5.60 16.75", "C 0.20 6.94 17.41", "C 0.89 6.80 18.76", "C 1.21 8.14 19.42", "C 1.89 8.01 20.79", "C 2.19 9.36 21.43", "C 2.86 9.25 22.80", "H -3.61 5.24 10.83", "H -1.25 2.50 12.76", "H -2.95 2.67 13.28", "H -1.11 5.08 12.68", "H -2.71 5.15 13.43", "H -1.81 3.82 15.41", "H -0.22 3.80 14.65", "H -1.74 6.34 15.50", "H -0.16 6.33 14.71", "H -0.78 5.01 17.43", "H 0.80 5.01 16.63", "H -0.73 7.53 17.53", "H 0.84 7.54 16.73", "H 1.83 6.21 18.64", "H 0.25 6.20 19.44", "H 0.28 8.72 19.54", "H 1.85 8.74 18.75", "H 1.25 7.42 21.47", "H 2.83 7.44 20.68", "H 2.84 9.95 20.75", "H 1.25 9.94 21.52", "H 3.81 8.69 22.74", "H 2.21 8.72 23.51", "H 3.08 10.24 23.23"]}, "run_times": ["rev-vdW-DF2 relaxation of a molecule in VASP, with the learned potential PET-MAD-S choosing the steps, 4 runs (40 atoms): 436 to 760 s each on 32 vCPUs (AMD EPYC).", "single points of a molecule in VASP, in rev-vdW-DF2, optB88-vdW, BEEF-vdW (40 atoms): 299 s on 32 vCPUs (Intel Xeon).", "single points of a molecule in VASP, in r²SCAN+rVV10 (40 atoms): 511 s on 32 vCPUs (AMD EPYC).", "rev-vdW-DF2 relaxation of a molecule in VASP, with the learned potential PET-MAD-S choosing the steps (2 atoms): 160 s on 8 vCPUs (AMD EPYC).", "single points of a molecule in VASP, in rev-vdW-DF2, optB88-vdW, BEEF-vdW (2 atoms): 206 s on 8 vCPUs (AMD EPYC).", "single points of a molecule in VASP, in r²SCAN+rVV10 (2 atoms): 183 s on 8 vCPUs (AMD EPYC).", "search over packings with the learned potential PET-MAD-S and D3, 12 runs (24 to 55 atoms): 103 to 513 s each on 16 vCPUs (AMD EPYC, Intel Xeon).", "rev-vdW-DF2 relaxation in VASP, with the learned potential PET-MAD-S choosing the steps, 13 runs (51 to 106 atoms): 678 to 9,777 s each on 32 vCPUs (AMD EPYC, Intel Xeon).", "rev-vdW-DF2 relaxation in VASP, with the learned potential PET-MAD-S choosing the steps, 6 runs (12 to 28 atoms): 424 to 1,046 s each on 16 vCPUs (AMD EPYC, Intel Xeon).", "single points in VASP, in rev-vdW-DF2, optB88-vdW, BEEF-vdW, 3 runs (51 to 106 atoms): 919 to 1,736 s each on 32 vCPUs (AMD EPYC, Intel Xeon).", "single points in VASP, in r²SCAN+rVV10, 6 runs (12 to 106 atoms): 1,267 to 5,086 s each on 32 vCPUs (AMD EPYC, Intel Xeon).", "single points in VASP, in rev-vdW-DF2, with spin, 3 runs (51 to 106 atoms): 437 to 694 s each on 32 vCPUs (AMD EPYC, Intel Xeon).", "single points in VASP, in rev-vdW-DF2, optB88-vdW, BEEF-vdW, 3 runs (12 to 28 atoms): 998 to 2,439 s each on 16 vCPUs (AMD EPYC).", "search over packings with the learned potential PET-MAD-S and D3, 6 runs (52 to 106 atoms): 321 to 680 s each on 32 vCPUs (AMD EPYC, Intel Xeon)."]}